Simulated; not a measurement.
{"formula": "V10Mo", "space_group": "C2/m", "property": "Bader charges", "method": {"name": "r²SCAN, with Bader's analysis of the density", "program": "our DFT code", "known_error": "In our tests on over 100 crystals, our DFT code's and VASP's mean charges of an element differed by 0.01 e in the median, and by about 0.3 e at most, in perchlorates, where our DFT code's match a calculation with all the electrons."}, "notes": ["Sites are numbered by element in the order of the structure's list, and are given only where an element's atoms differ by 0.05 e or more.", "A Bader charge is not an oxidation state: in a salt it's usually smaller, and in an alloy it also counts how the atoms share the space.", "Our own script averages the atoms' charges, and gives any maximum of the density on a bond between two like atoms of a non-metal or metalloid to those atoms.", "Electrons between the atoms, as in an electride, count as an atom's unless the density has a maximum there."], "caution": "The crystal's structure or ground state is in some doubt; see the notes after the results.", "values": {"mean_charges_e": {"V": 0.11, "Mo": -1.13}, "charges_of_unlike_sites_e": {"V1": 0.12, "V2": 0.1, "V3": 0.05, "V4": 0.2, "V5": 0.1}, "mean_basin_volumes_Å3": {"V": 13.0, "Mo": 19.4}}, "structure": {"cell": {"a": 12.349, "b": 4.245, "c": 6.571, "beta": 119.79}, "sites": [["V", "4i", 0.0897, 0, 0.4514], ["V", "4i", 0.1831, 0, 0.9079], ["V", "4i", 0.2763, 0, 0.3705], ["V", "4i", 0.3639, 0, 0.8183], ["V", "4i", 0.4522, 0, 0.2776], ["Mo", "2a", 0, 0, 0]], "relaxed_in": "r²SCAN", "starting_structure": "a guess, made by putting other elements into another crystal's structure, and relaxing or resizing it with learned potentials"}, "ground_state": {"method": "r²SCAN", "program": "our DFT code", "energy_above_hull_meV_per_atom": 11, "magnetic_order": "antiferromagnetic", "kind_of_order_is_decided_in_this_method": false}, "notes_on_the_results": {"notes": ["The remaining notes are on the crystal's structure and ground state.", "The magnetic order is undecided, since the lowest states are too close to rank with confidence. DFT often gives a metal weak moments that the real one lacks, so this one's may not be real."]}, "run_times": {"this_property": ["Our DFT code, r²SCAN single point with Bader charges (22 atoms, 320 k-points, spin-polarised): 2.6 min on 16 vCPUs (AMD EPYC)."]}}